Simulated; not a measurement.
{"subject": "Diffusion of W's own atoms along the Σ9 (114)[1-10] symmetric tilt boundary of W (bcc)", "series": ["Solutes and the host's own atoms diffusing along the Σ9 (114)[1-10] symmetric tilt boundary of W (bcc), in which the moving element changes", "Diffusion of the host's own atoms along grain boundaries of W (bcc), in which the boundary changes", "Diffusion of the host's own atoms along the Σ9 (114)[1-10] symmetric tilt boundary of metals, in which the host changes"], "method": "Plane-wave PAW r²SCAN, at a cutoff of 330 eV, with no spin–orbit coupling, zero-point energy, tunnelling or entropy. The periodic cell has 136 sites and one defect, 9.0 Å from its images. Its size is fixed, as are the atoms at its second boundary, 13.0 Å away. The perfect crystal's cell has 128 sites, and meshes that are about as dense. A learned potential proposed the defect's forms and the hops between them, some of several atoms at once, within about 4.5 Å of the boundary. An optimiser of ours then relaxed on r²SCAN's forces the forms that might be lowest, and the forms and saddles of the lowest routes, aiming at 0.03 eV/Å, on 4 k-points and with a Gaussian smearing of 0.25 eV. Those runs had no spin. Each relaxed hop was traced from end to end, in steps that move no atom by more than about 1 Å, so a short one may have no points but its ends and its top. No frequencies were calculated. Each energy is a single point on 24 k-points, with a search for lower electronic states, extrapolated from a smearing of 0.15 eV. There the program solves a few k-points and interpolates to the rest, and the search's trials take a coarser mesh. The other methods are such single points on r²SCAN's deciding structures, on 24 k-points, scaled to their own volume of W: PBEsol (330 eV, lengths × 0.9952) and RPBE (330 eV, lengths × 1.0091). Lengths, charges and moments are r²SCAN's. A route is a chain of hops that carries the defect on without end, at least partly along the named direction, and its migration barrier is its highest point over that defect's lowest form. An activation energy adds the cost of forming that defect, with the host's atoms taken from or given to the perfect crystal.", "known_errors": "In random cases without a gap, a second search, twice as hard and on another potential, changed the easiest direction's value by 0.03 eV on average (2% of the mean value), and by over 0.1 eV in 4 of 32, and the other direction's by 0.02 eV on average (1% of the mean value), and by over 0.1 eV in 3 of 32. In tests, mostly of metals' grain boundaries, a new search in a cell of about twice the area changed the easiest direction's value by 0.15 eV on average (8% of the mean value), and by over 0.1 eV in 7 of 12, and the other direction's by 0.13 eV on average (6% of the mean value), and by over 0.1 eV in 3 of 11. One ordered boundary or interface at 0 K isn't a real one, which is more disordered and has many routes.", "lab_check": "This sort missed its lab check, of activation energies in metals. Differences between guests in one metal were off by 0.41 eV, or 148% of their measured size. Differences between metals' self-diffusion were off by 0.50 eV, or 54% of their measured size. Most guests' measurements are of the triple product, which includes segregation, and were compared with the route's top over the guest in the perfect crystal. The median of three of our higher-energy boundaries stood for a polycrystal. Each was taken in its easiest direction, though a real polycrystal needs the harder ones too.", "clean_boundary": {"method": "r²SCAN", "crystal": "bcc", "sigma": 9, "disorientation_deg": 38.94, "energy_J_m2": 2.654, "excess_volume_A": 0.35, "work_of_separation_J_m2": 5.47, "roomiest_hole_radius_A": 2.22, "roomiest_hole_radius_in_the_bulk_A": 1.77, "repeat_in_coincidence_cells": 1, "found_by": "A search of 4,197 trials on interatomic potentials, ranked by the learned PET-MAD, varied the grains' slide, the boundary's number of atoms and its repeat, at the crystal's composition. r²SCAN relaxed the lowest candidates, and this is the lowest of those that ended soundly, or the simplest that ties with it."}, "in_the_perfect_crystal": [{"defect": "the W vacancy", "searched": {"PET-MAD": {"starts": 5, "forms": 1, "paths": 2}, "r²SCAN": {"forms": 1, "paths": 1}}, "forms": [{"form": "A", "emptiest_W_site_before_it_was_emptied": {"neighbours_A": {"W": [2.74, 2.74, 2.74, 2.74, 2.74, 2.74, 2.74, 2.74, 3.17, 3.17, 3.17, 3.17, 3.17, 3.17]}, "next_atom_beyond_those_A": 4.48, "Voronoi_volume_A3": 15.9}, "nearest_atom_to_that_site_now_A": 2.72, "over_the_lowest_form_eV": {"r²SCAN": 0.0}}], "formation_energy_eV": {"r²SCAN": 3.56, "PBEsol": 3.39, "RPBE": 3.18}, "main_hops": [{"hop": 1, "between_forms": ["A", "A"], "atoms_that_move_A": [["W", 2.7]], "W_at_the_top": {"neighbours_A": {"W": [2.67, 2.67, 2.67, 2.68, 2.68, 2.68]}, "next_atom_beyond_those_A": 3.37, "Voronoi_volume_A3": 19.6, "Bader_charge_e": 0.11}, "top_over_its_two_ends_eV": {"r²SCAN": [1.92, 1.92]}, "top_over_the_lowest_form_eV": {"r²SCAN": 1.92}}], "lowest_route_in_any_direction": {"hops_in_a_repeat": 1, "repeat_A": 2.74, "highest_hop": 1, "migration_barrier_eV": {"r²SCAN": 1.92, "PBEsol": 1.76, "RPBE": 1.69}}}, {"defect": "the W interstitial", "searched": {"PET-MAD": {"starts": 35, "forms": 3, "paths": 283}, "r²SCAN": {"forms": 3, "paths": 4, "further_tops_looked_at": 34}}, "forms": [{"form": "A", "W_atom_farthest_off_a_site": {"neighbours_A": {"W": [2.24, 2.29, 2.51, 2.64, 2.64, 2.77, 2.77]}, "next_atom_beyond_those_A": 3.02, "Voronoi_volume_A3": 14.1, "from_the_nearest_W_site_A": 1.12, "Bader_charge_e": -0.31}, "host_atoms_well_off_their_sites": 2, "over_the_lowest_form_eV": {"r²SCAN": 0.0}}, {"form": "B", "W_atom_farthest_off_a_site": {"neighbours_A": {"W": [2.23, 2.29, 2.51, 2.63, 2.64, 2.77, 2.78]}, "next_atom_beyond_those_A": 3.04, "Voronoi_volume_A3": 14.1, "from_the_nearest_W_site_A": 1.12, "Bader_charge_e": -0.31}, "host_atoms_well_off_their_sites": 2, "over_the_lowest_form_eV": {"r²SCAN": 0.0}}, {"form": "C", "W_atom_farthest_off_a_site": {"neighbours_A": {"W": [2.23, 2.29, 2.51, 2.63, 2.65, 2.76, 2.78]}, "next_atom_beyond_those_A": 3.02, "Voronoi_volume_A3": 14.1, "from_the_nearest_W_site_A": 1.12, "Bader_charge_e": -0.31}, "host_atoms_well_off_their_sites": 2, "over_the_lowest_form_eV": {"r²SCAN": 0.0}}], "formation_energy_eV": {"r²SCAN": 11.02, "PBEsol": 10.66, "RPBE": 10.24}, "main_hops": [{"hop": 1, "between_forms": ["C", "C"], "atoms_that_move_A": [["W", 1.17], ["W", 1.17], ["W", 0.89], ["W", 0.89]], "W_at_the_top": {"neighbours_A": {"W": [2.27, 2.27, 2.57, 2.57, 2.7, 2.7, 2.83, 2.84]}, "next_atom_beyond_those_A": 3.3, "Voronoi_volume_A3": 14.1, "Bader_charge_e": -0.35}, "top_over_its_two_ends_eV": {"r²SCAN": [0.07, 0.07]}, "top_over_the_lowest_form_eV": {"r²SCAN": 0.07}}], "lowest_route_in_any_direction": {"hops_in_a_repeat": 2, "repeat_A": 10.98, "highest_hop": 1, "migration_barrier_eV": {"r²SCAN": 0.07, "PBEsol": 0.03, "RPBE": 0.05}}}], "at_the_boundary": [{"defect": "the W vacancy", "searched": {"PET-MAD": {"starts": 44, "forms": 18, "paths": 122}, "r²SCAN": {"forms": 8, "paths": 3, "further_tops_looked_at": 4}}, "forms": [{"form": "A", "emptiest_W_site_before_it_was_emptied": {"height_A": 1.31, "neighbours_A": {"W": [2.68, 2.68, 2.69, 2.69, 2.69, 2.69, 2.76, 3.11, 3.17, 3.2, 3.2, 3.46, 3.46]}, "next_atom_beyond_those_A": 4.25, "Voronoi_volume_A3": 16.9}, "nearest_atom_to_that_site_now_A": 1.48, "host_atoms_well_off_their_sites": 1, "over_the_lowest_form_eV": {"r²SCAN": 0.0}}, {"form": "B", "emptiest_W_site_before_it_was_emptied": {"height_A": 1.45, "neighbours_A": {"W": [2.68, 2.68, 2.69, 2.69, 2.7, 2.7, 2.76, 2.84, 3.11, 3.18, 3.18, 3.28, 3.28]}, "next_atom_beyond_those_A": 4.38, "Voronoi_volume_A3": 16.1}, "nearest_atom_to_that_site_now_A": 1.58, "host_atoms_well_off_their_sites": 1, "over_the_lowest_form_eV": {"r²SCAN": 0.09}}, {"form": "C", "emptiest_W_site_before_it_was_emptied": {"height_A": 0.05, "neighbours_A": {"W": [2.59, 2.63, 2.68, 2.69, 2.69, 2.69, 2.69, 2.98, 3.01, 3.08, 3.08]}, "next_atom_beyond_those_A": 4.28, "Voronoi_volume_A3": 15.6}, "nearest_atom_to_that_site_now_A": 2.26, "over_the_lowest_form_eV": {"r²SCAN": 0.12}}, {"form": "D", "emptiest_W_site_before_it_was_emptied": {"height_A": 3.46, "neighbours_A": {"W": [2.68, 2.72, 2.72, 2.73, 2.74, 2.75, 2.75, 2.77, 3.16, 3.16, 3.17, 3.19, 3.19]}, "next_atom_beyond_those_A": 3.97, "Voronoi_volume_A3": 16.1}, "nearest_atom_to_that_site_now_A": 1.42, "host_atoms_well_off_their_sites": 2, "over_the_lowest_form_eV": {"r²SCAN": 0.39}}, {"form": "E", "emptiest_W_site_before_it_was_emptied": {"height_A": 2.02, "neighbours_A": {"W": [2.59, 2.67, 2.68, 2.72, 2.72, 2.79, 3.11, 3.11, 3.15, 3.2, 3.2, 3.31, 3.31]}, "next_atom_beyond_those_A": 4.14, "Voronoi_volume_A3": 17.3}, "nearest_atom_to_that_site_now_A": 1.6, "host_atoms_well_off_their_sites": 1, "over_the_lowest_form_eV": {"r²SCAN": 0.41}}, {"form": "F", "emptiest_W_site_before_it_was_emptied": {"height_A": 2.02, "neighbours_A": {"W": [2.59, 2.67, 2.68, 2.72, 2.72, 2.79, 3.11, 3.11, 3.15, 3.2, 3.2, 3.31, 3.31]}, "next_atom_beyond_those_A": 4.14, "Voronoi_volume_A3": 17.3}, "nearest_atom_to_that_site_now_A": 2.34, "over_the_lowest_form_eV": {"r²SCAN": 0.46}}, {"form": "G", "emptiest_W_site_before_it_was_emptied": {"height_A": 2.12, "neighbours_A": {"W": [2.63, 2.68, 2.72, 2.75, 2.75, 2.8, 2.89, 2.89, 3.13, 3.13, 3.17, 3.18, 3.18]}, "next_atom_beyond_those_A": 4.14, "Voronoi_volume_A3": 16.4}, "nearest_atom_to_that_site_now_A": 1.51, "host_atoms_well_off_their_sites": 1, "over_the_lowest_form_eV": {"r²SCAN": 0.5}}, {"form": "H", "emptiest_W_site_before_it_was_emptied": {"height_A": 1.31, "neighbours_A": {"W": [2.68, 2.68, 2.69, 2.69, 2.69, 2.69, 2.76, 3.11, 3.17, 3.2, 3.2, 3.46, 3.46]}, "next_atom_beyond_those_A": 4.25, "Voronoi_volume_A3": 16.9}, "nearest_atom_to_that_site_now_A": 2.45, "over_the_lowest_form_eV": {"r²SCAN": 0.54}}], "formation_energy_eV": {"r²SCAN": 2.15, "PBEsol": 2.05, "RPBE": 1.97}, "main_hops": [{"hop": 1, "between_forms": ["E", "C"], "atoms_that_move_A": [["W", 1.25]], "W_at_the_top": {"height_A": 0.95, "neighbours_A": {"W": [2.71, 2.72, 2.78, 2.92, 2.92, 2.96, 2.96]}, "next_atom_beyond_those_A": 3.33, "Voronoi_volume_A3": 20.4, "Bader_charge_e": 0.15}, "top_over_its_two_ends_eV": {"r²SCAN": [0.1, 0.4]}, "top_over_the_lowest_form_eV": {"r²SCAN": 0.52}}, {"hop": 2, "between_forms": ["A", "E"], "atoms_that_move_A": [["W", 1.26], ["W", 0.85]], "W_at_the_top": {"height_A": 1.22, "neighbours_A": {"W": [2.71, 2.71, 2.75, 2.78, 2.86, 2.87, 2.94, 3.07, 3.07, 3.22]}, "next_atom_beyond_those_A": 3.65, "Voronoi_volume_A3": 18.9, "Bader_charge_e": 0.09}, "top_over_its_two_ends_eV": {"r²SCAN": [0.59, 0.18]}, "top_over_the_lowest_form_eV": {"r²SCAN": 0.59}}, {"hop": 3, "between_forms": ["C", "A"], "atoms_that_move_A": [["W", 2.49], ["W", 1.46]], "W_at_the_top": {"height_A": 0.63, "neighbours_A": {"W": [2.45, 2.52, 2.64, 2.66, 2.91, 3.05]}, "next_atom_beyond_those_A": 3.26, "Voronoi_volume_A3": 18.8, "Bader_charge_e": -0.13}, "top_over_its_two_ends_eV": {"r²SCAN": [1.77, 1.88]}, "top_over_the_lowest_form_eV": {"r²SCAN": 1.88}}], "lowest_route_along_[1-10]": {"hops_in_a_repeat": 3, "repeat_A": {"[1-10]": 2.24, "[22-1]": 4.75}, "highest_hop": 3, "migration_barrier_eV": {"r²SCAN": 1.88, "PBEsol": 1.81, "RPBE": 1.78}}, "lowest_route_along_[22-1]": {"hops_in_a_repeat": 3, "repeat_A": {"[1-10]": 2.24, "[22-1]": 4.75}, "highest_hop": 3, "migration_barrier_eV": {"r²SCAN": 1.88, "PBEsol": 1.81, "RPBE": 1.78}}}, {"defect": "the W interstitial", "searched": {"PET-MAD": {"starts": 135, "forms": 24, "paths": 1256}, "r²SCAN": {"forms": 9, "paths": 14, "further_tops_looked_at": 56}}, "forms": [{"form": "A", "W_atom_farthest_off_a_site": {"height_A": 0.04, "neighbours_A": {"W": [2.46, 2.57, 2.59, 2.6, 2.69, 2.72, 2.76]}, "next_atom_beyond_those_A": 3.27, "Voronoi_volume_A3": 16.3, "from_the_nearest_W_site_A": 1.28, "Bader_charge_e": -0.01}, "host_atoms_well_off_their_sites": 2, "over_the_lowest_form_eV": {"r²SCAN": 0.0}}, {"form": "B", "W_atom_farthest_off_a_site": {"height_A": 0.11, "neighbours_A": {"W": [2.46, 2.56, 2.6, 2.61, 2.7, 2.71, 2.76]}, "next_atom_beyond_those_A": 3.27, "Voronoi_volume_A3": 16.3, "from_the_nearest_W_site_A": 1.26, "Bader_charge_e": -0.01}, "host_atoms_well_off_their_sites": 2, "over_the_lowest_form_eV": {"r²SCAN": 0.02}}, {"form": "C", "W_atom_farthest_off_a_site": {"height_A": 0.46, "neighbours_A": {"W": [2.43, 2.5, 2.57, 2.7, 2.7, 2.83, 2.95, 2.99, 2.99, 3.15, 3.15]}, "next_atom_beyond_those_A": 3.8, "Voronoi_volume_A3": 15.7, "from_the_nearest_W_site_A": 1.5, "Bader_charge_e": -0.16}, "host_atoms_well_off_their_sites": 2, "over_the_lowest_form_eV": {"r²SCAN": 0.05}}, {"form": "D", "W_atom_farthest_off_a_site": {"height_A": 0.03, "neighbours_A": {"W": [2.46, 2.57, 2.59, 2.59, 2.69, 2.72, 2.76]}, "next_atom_beyond_those_A": 3.26, "Voronoi_volume_A3": 16.3, "from_the_nearest_W_site_A": 1.28, "Bader_charge_e": -0.01}, "host_atoms_well_off_their_sites": 2, "over_the_lowest_form_eV": {"r²SCAN": 0.06}}, {"form": "E", "W_atom_farthest_off_a_site": {"height_A": 0.03, "neighbours_A": {"W": [2.46, 2.56, 2.59, 2.6, 2.7, 2.7, 2.76]}, "next_atom_beyond_those_A": 3.27, "Voronoi_volume_A3": 16.3, "from_the_nearest_W_site_A": 1.28, "Bader_charge_e": -0.01}, "host_atoms_well_off_their_sites": 2, "over_the_lowest_form_eV": {"r²SCAN": 0.06}}, {"form": "F", "W_atom_farthest_off_a_site": {"height_A": 0.6, "neighbours_A": {"W": [2.42, 2.49, 2.57, 2.7, 2.7, 2.82, 2.95, 2.99, 2.99, 3.17, 3.17]}, "next_atom_beyond_those_A": 3.8, "Voronoi_volume_A3": 15.7, "from_the_nearest_W_site_A": 1.58, "Bader_charge_e": -0.17}, "host_atoms_well_off_their_sites": 3, "over_the_lowest_form_eV": {"r²SCAN": 0.15}}, {"form": "G", "W_atom_farthest_off_a_site": {"height_A": 1.11, "neighbours_A": {"W": [2.33, 2.54, 2.58, 2.58, 2.65, 2.68]}, "next_atom_beyond_those_A": 2.98, "Voronoi_volume_A3": 15.5, "from_the_nearest_W_site_A": 1.48, "Bader_charge_e": -0.08}, "host_atoms_well_off_their_sites": 2, "over_the_lowest_form_eV": {"r²SCAN": 0.77}}, {"form": "H", "W_atom_farthest_off_a_site": {"height_A": 1.04, "neighbours_A": {"W": [2.32, 2.47, 2.6, 2.61, 2.71, 2.72, 2.84]}, "next_atom_beyond_those_A": 3.07, "Voronoi_volume_A3": 15.6, "from_the_nearest_W_site_A": 1.39, "Bader_charge_e": -0.13}, "host_atoms_well_off_their_sites": 2, "over_the_lowest_form_eV": {"r²SCAN": 0.83}}, {"form": "I", "W_atom_farthest_off_a_site": {"height_A": 1.06, "neighbours_A": {"W": [2.32, 2.48, 2.57, 2.62, 2.72, 2.75, 2.81]}, "next_atom_beyond_those_A": 3.07, "Voronoi_volume_A3": 15.6, "from_the_nearest_W_site_A": 1.41, "Bader_charge_e": -0.12}, "host_atoms_well_off_their_sites": 2, "over_the_lowest_form_eV": {"r²SCAN": 0.9}}], "formation_energy_eV": {"r²SCAN": 1.99, "PBEsol": 1.89, "RPBE": 1.77}, "main_hops": [{"hop": 1, "between_forms": ["B", "E"], "atoms_that_move_A": [["W", 0.7]], "W_at_the_top": {"height_A": 0.11, "neighbours_A": {"W": [2.6, 2.93, 2.97, 3.0, 3.05, 3.06, 3.1, 3.1, 3.14, 3.21, 3.26, 3.37, 3.37, 3.4, 3.42]}, "next_atom_beyond_those_A": 3.67, "Voronoi_volume_A3": 19.9, "Bader_charge_e": 0.28}, "top_over_its_two_ends_eV": {"r²SCAN": [0.07, 0.03]}, "top_over_the_lowest_form_eV": {"r²SCAN": 0.09}}, {"hop": 2, "between_forms": ["E", "C"], "atoms_that_move_A": [["W", 1.34], ["W", 1.15], ["W", 1.13], ["W", 0.99]], "W_at_the_top": {"height_A": 0.07, "neighbours_A": {"W": [2.44, 2.45, 2.48, 2.64, 2.67, 2.73, 2.83, 2.84]}, "next_atom_beyond_those_A": 3.27, "Voronoi_volume_A3": 15.3, "Bader_charge_e": -0.3}, "top_over_its_two_ends_eV": {"r²SCAN": [0.55, 0.56]}, "top_over_the_lowest_form_eV": {"r²SCAN": 0.61}}, {"hop": 3, "between_forms": ["C", "D"], "atoms_that_move_A": [["W", 1.35], ["W", 1.15], ["W", 1.15], ["W", 0.97]], "W_at_the_top": {"height_A": 0.07, "neighbours_A": {"W": [2.43, 2.45, 2.47, 2.64, 2.68, 2.73, 2.83, 2.84]}, "next_atom_beyond_those_A": 3.24, "Voronoi_volume_A3": 15.3, "Bader_charge_e": -0.31}, "top_over_its_two_ends_eV": {"r²SCAN": [0.56, 0.55]}, "top_over_the_lowest_form_eV": {"r²SCAN": 0.62}}, {"hop": 4, "between_forms": ["H", "G"], "atoms_that_move_A": [["W", 0.71]], "W_at_the_top": {"height_A": 0.27, "neighbours_A": {"W": [2.67, 2.84, 2.89, 2.89, 2.96, 3.07, 3.07, 3.18, 3.25, 3.27, 3.34, 3.37, 3.43, 3.5, 3.51, 3.53]}, "next_atom_beyond_those_A": 4.11, "Voronoi_volume_A3": 20.2, "Bader_charge_e": 0.24}, "top_over_its_two_ends_eV": {"r²SCAN": [0.08, 0.14]}, "top_over_the_lowest_form_eV": {"r²SCAN": 0.9}}, {"hop": 5, "between_forms": ["H", "D"], "atoms_that_move_A": [["W", 1.71], ["W", 1.63]], "W_at_the_top": {"height_A": 1.06, "neighbours_A": {"W": [2.3, 2.4, 2.57, 2.79, 2.81, 2.82, 2.89, 2.91, 2.97]}, "next_atom_beyond_those_A": 3.43, "Voronoi_volume_A3": 15.8, "Bader_charge_e": -0.13}, "top_over_its_two_ends_eV": {"r²SCAN": [0.19, 0.95]}, "top_over_the_lowest_form_eV": {"r²SCAN": 1.01}}, {"hop": 6, "between_forms": ["G", "C"], "atoms_that_move_A": [["W", 1.39], ["W", 1.28]], "W_at_the_top": {"height_A": 1.09, "neighbours_A": {"W": [2.47, 2.59, 2.73, 2.73, 2.74, 2.85, 2.86, 3.07, 3.07, 3.19, 3.27]}, "next_atom_beyond_those_A": 3.67, "Voronoi_volume_A3": 16.7, "Bader_charge_e": -0.14}, "top_over_its_two_ends_eV": {"r²SCAN": [0.55, 1.27]}, "top_over_the_lowest_form_eV": {"r²SCAN": 1.32}}], "lowest_route_along_[1-10]": {"hops_in_a_repeat": 4, "repeat_A": {"[1-10]": 4.48, "[22-1]": 0.0}, "highest_hop": 2, "migration_barrier_eV": {"r²SCAN": 0.61, "PBEsol": 0.6, "RPBE": 0.62}}, "lowest_route_along_[22-1]": {"hops_in_a_repeat": 4, "repeat_A": {"[1-10]": 2.24, "[22-1]": 4.75}, "highest_hop": 6, "migration_barrier_eV": {"r²SCAN": 1.32, "PBEsol": 1.28, "RPBE": 1.36}}}], "result": {"in the perfect crystal": {"carried_in_r²SCAN_by": "the W vacancy", "activation_energy_eV": {"r²SCAN": 5.49, "PBEsol": 5.15, "RPBE": 4.87}}, "along [1-10]": {"carried_in_r²SCAN_by": "the W interstitial", "activation_energy_eV": {"r²SCAN": 2.6, "PBEsol": 2.49, "RPBE": 2.39}}, "along [22-1]": {"carried_in_r²SCAN_by": "the W interstitial", "activation_energy_eV": {"r²SCAN": 3.31, "PBEsol": 3.17, "RPBE": 3.13}}, "easiest_direction_less_the_perfect_crystal_eV": {"r²SCAN": -2.89, "PBEsol": -2.66, "RPBE": -2.49}, "agreement": "The methods agree on the sign. In r²SCAN, PBEsol and RPBE the activation energy is lower along the boundary. They span 0.40 eV, or 14% of the largest.", "log10_rates": {"about": "The common logarithm of (kT/h) exp(−E/kT), per second, with that activation energy as E. The prefactor is assumed, and entropies and correlation are left out, so it may be off by a few powers of ten.", "at_100_C": {"easiest direction": {"r²SCAN": -22.2, "PBEsol": -20.7, "RPBE": -19.4, "spread": 2.8}, "perfect crystal": {"r²SCAN": -61.3, "PBEsol": -56.7, "RPBE": -52.9, "spread": 8.4}}, "at_400_C": {"easiest direction": {"r²SCAN": -6.3, "PBEsol": -5.5, "RPBE": -4.7, "spread": 1.6}, "perfect crystal": {"r²SCAN": -28.0, "PBEsol": -25.4, "RPBE": -23.3, "spread": 4.7}}}}, "structures": {"of": "the W interstitial, at the boundary, relaxed in r²SCAN", "cell_A": [[8.9633, 0.0, 0.0], [0.0, 9.507, 0.0], [0.0, 0.0, 26.0919]], "boundary_at_z_A": 13.05, "symbols": "W W W W W W W W W W W W W W W W W W W W W W W W W W W W W W W W W W W W W W W W W W W W W W W W W W W W W W W W W W W W W W W W W W W W W W W W W W W W W W W W W W W W W W W W W W W W W W W W W W W W W W W W W W W W W W W W W W W W W W W W W W W W W W W W W W W W W W W W W", "lowest_form_A": [[-1.12, 2.42, 0.05], [1.12, 4.51, 0.35], [1.12, 1.89, 1.45], [1.12, 1.8, 24.79], [3.36, 2.42, 0.05], [5.6, 4.51, 0.35], [5.6, 1.89, 1.45], [5.6, 1.8, 24.79], [1.12, 7.17, 0.05], [3.36, 9.26, 0.35], [3.36, 6.64, 1.45], [3.36, 6.55, 24.79], [5.6, 7.17, 0.05], [7.84, 9.26, 0.35], [7.84, 6.64, 1.45], [7.84, 6.55, 24.79], [-1.12, 4.04, 2.1], [3.36, 1.34, 2.85], [1.12, 3.48, 3.59], [1.12, 0.81, 4.35], [-1.12, 2.94, 5.06], [3.36, 0.29, 5.82], [1.12, 2.41, 6.57], [-1.12, 4.51, 7.31], [3.35, 1.89, 8.02], [1.12, 4.0, 8.79], [1.12, 1.34, 9.56], [-1.12, 3.49, 10.31], [3.49, 0.82, 10.89], [1.12, 2.91, 11.73], [3.43, 2.46, 13.11], [1.12, 2.82, 14.51], [3.47, 0.78, 15.32], [-1.12, 3.43, 15.95], [1.12, 1.29, 16.7], [1.12, 3.94, 17.44], [3.36, 1.83, 18.21], [-1.11, 4.46, 18.93], [1.12, 2.35, 19.68], [3.36, 0.24, 20.43], [-1.12, 2.87, 21.16], [1.12, 0.74, 21.89], [1.12, 3.4, 22.66], [3.36, 1.26, 23.42], [-1.12, 3.98, 24.09], [3.36, 4.04, 2.1], [7.84, 1.34, 2.85], [5.6, 3.48, 3.58], [5.6, 0.81, 4.34], [3.36, 2.94, 5.06], [7.84, 0.29, 5.82], [5.6, 2.41, 6.55], [3.35, 4.51, 7.31], [7.85, 1.89, 8.02], [5.6, 4.01, 8.76], [5.6, 1.37, 9.48], [3.36, 3.49, 10.31], [7.72, 0.82, 10.89], [5.6, 2.98, 11.68], [7.78, 2.46, 13.11], [5.6, 0.22, 13.39], [5.6, 2.94, 14.53], [7.73, 0.78, 15.32], [3.36, 3.43, 15.95], [5.6, 1.32, 16.74], [5.6, 3.95, 17.47], [7.85, 1.83, 18.21], [3.36, 4.46, 18.93], [5.6, 2.35, 19.69], [7.84, 0.24, 20.43], [3.36, 2.87, 21.16], [5.6, 0.74, 21.89], [5.6, 3.41, 22.66], [7.84, 1.27, 23.42], [3.36, 3.98, 24.09], [1.12, 8.79, 2.11], [5.6, 6.1, 2.85], [3.36, 8.23, 3.59], [3.36, 5.57, 4.35], [1.12, 7.69, 5.07], [5.6, 5.05, 5.81], [3.36, 7.16, 6.56], [1.12, 9.27, 7.31], [5.6, 6.63, 8.03], [3.36, 8.74, 8.77], [3.35, 6.08, 9.52], [1.12, 8.23, 10.36], [5.6, 5.51, 10.97], [3.41, 7.58, 11.68], [5.6, 7.05, 13.1], [3.35, 5.06, 13.48], [3.41, 7.59, 14.57], [5.6, 5.48, 15.24], [1.12, 8.2, 15.89], [3.36, 6.03, 16.71], [3.36, 8.68, 17.47], [5.6, 6.57, 18.19], [1.12, 9.21, 18.92], [3.36, 7.1, 19.68], [5.6, 4.99, 20.42], [1.12, 7.62, 21.15], [3.36, 5.5, 21.89], [3.36, 8.16, 22.66], [5.6, 6.02, 23.41], [1.12, 8.73, 24.08], [5.6, 8.79, 2.1], [10.08, 6.1, 2.85], [7.84, 8.23, 3.59], [7.84, 5.57, 4.35], [5.6, 7.69, 5.07], [10.08, 5.05, 5.82], [7.85, 7.16, 6.56], [5.6, 9.26, 7.29], [10.08, 6.64, 8.06], [7.84, 8.74, 8.77], [7.85, 6.08, 9.52], [5.6, 8.22, 10.28], [10.08, 5.51, 11.02], [7.79, 7.58, 11.68], [10.08, 7.14, 13.1], [7.86, 5.06, 13.47], [7.8, 7.59, 14.57], [10.08, 5.48, 15.19], [5.6, 8.17, 15.97], [7.85, 6.03, 16.7], [7.84, 8.68, 17.47], [10.08, 6.58, 18.17], [5.6, 9.21, 18.94], [7.85, 7.1, 19.68], [10.08, 4.99, 20.42], [5.6, 7.62, 21.16], [7.84, 5.5, 21.89], [7.84, 8.16, 22.66], [10.08, 6.02, 23.41], [5.6, 8.73, 24.09], [2.35, 0.1, 13.09], [-0.11, 0.1, 13.09]], "top_of_the_easiest_route_A": [[-1.12, 2.42, 0.05], [1.12, 4.51, 0.35], [1.12, 1.89, 1.45], [1.12, 1.8, 24.79], [3.36, 2.42, 0.05], [5.6, 4.51, 0.35], [5.6, 1.89, 1.45], [5.6, 1.8, 24.79], [1.12, 7.17, 0.05], [3.36, 9.26, 0.35], [3.36, 6.64, 1.45], [3.36, 6.55, 24.79], [5.6, 7.17, 0.05], [7.84, 9.26, 0.35], [7.84, 6.64, 1.45], [7.84, 6.55, 24.79], [-1.12, 4.04, 2.1], [3.36, 1.34, 2.84], [1.11, 3.48, 3.58], [1.11, 0.81, 4.34], [-1.13, 2.94, 5.07], [3.36, 0.29, 5.81], [1.11, 2.41, 6.53], [-1.13, 4.52, 7.31], [3.37, 1.88, 8.03], [1.11, 3.96, 8.78], [1.1, 1.28, 9.39], [-1.13, 3.47, 10.33], [3.4, 0.76, 11.01], [1.13, 2.46, 11.58], [1.12, 0.2, 13.53], [1.17, 2.72, 14.66], [3.4, 0.74, 15.2], [-1.1, 3.44, 15.93], [1.14, 1.25, 16.75], [1.14, 3.93, 17.47], [3.38, 1.82, 18.19], [-1.11, 4.46, 18.93], [1.13, 2.35, 19.69], [3.37, 0.24, 20.43], [-1.11, 2.87, 21.16], [1.13, 0.74, 21.9], [1.13, 3.41, 22.66], [3.36, 1.27, 23.41], [-1.12, 3.98, 24.09], [3.36, 4.04, 2.1], [7.84, 1.34, 2.84], [5.6, 3.48, 3.59], [5.59, 0.81, 4.34], [3.36, 2.94, 5.06], [7.83, 0.3, 5.81], [5.59, 2.41, 6.56], [3.35, 4.51, 7.3], [7.81, 1.89, 8.04], [5.58, 4.0, 8.79], [5.59, 1.34, 9.54], [3.35, 3.46, 10.3], [7.78, 0.77, 10.99], [5.58, 2.94, 11.72], [7.83, 2.35, 13.11], [5.6, 0.34, 13.44], [5.61, 2.9, 14.53], [7.85, 0.73, 15.21], [3.4, 3.43, 15.99], [5.62, 1.29, 16.7], [5.62, 3.94, 17.47], [7.85, 1.83, 18.18], [3.38, 4.46, 18.94], [5.62, 2.35, 19.68], [7.85, 0.24, 20.43], [3.37, 2.87, 21.16], [5.61, 0.74, 21.89], [5.61, 3.41, 22.66], [7.85, 1.27, 23.41], [3.36, 3.98, 24.09], [1.12, 8.79, 2.1], [5.6, 6.1, 2.85], [3.36, 8.23, 3.58], [3.36, 5.57, 4.34], [1.11, 7.68, 5.06], [5.6, 5.05, 5.82], [3.35, 7.16, 6.55], [1.11, 9.26, 7.28], [5.59, 6.64, 8.03], [3.35, 8.76, 8.78], [3.36, 6.12, 9.52], [1.11, 8.28, 10.31], [5.54, 5.57, 10.98], [3.34, 7.71, 11.72], [5.6, 7.22, 13.12], [0.76, 4.44, 12.97], [3.48, 5.04, 13.57], [5.59, 5.53, 15.26], [1.13, 8.18, 15.97], [3.38, 6.06, 16.72], [3.38, 8.7, 17.46], [5.62, 6.59, 18.2], [1.13, 9.21, 18.95], [3.38, 7.1, 19.69], [5.61, 4.99, 20.43], [1.13, 7.62, 21.17], [3.37, 5.5, 21.89], [3.37, 8.16, 22.66], [5.6, 6.02, 23.42], [1.12, 8.73, 24.09], [5.6, 8.8, 2.1], [10.08, 6.09, 2.85], [7.84, 8.23, 3.58], [7.84, 5.56, 4.34], [5.59, 7.69, 5.06], [10.07, 5.05, 5.82], [7.83, 7.16, 6.56], [5.59, 9.27, 7.31], [10.07, 6.64, 8.02], [7.82, 8.75, 8.77], [7.81, 6.11, 9.55], [5.59, 8.24, 10.31], [10.1, 5.62, 10.83], [7.82, 7.73, 11.72], [10.06, 7.14, 13.11], [7.12, 5.01, 13.1], [7.85, 7.66, 14.53], [10.14, 5.56, 15.32], [5.62, 8.19, 15.96], [7.85, 6.05, 16.71], [7.85, 8.7, 17.46], [10.09, 6.59, 18.21], [5.62, 9.22, 18.93], [7.85, 7.1, 19.69], [10.09, 4.99, 20.42], [5.61, 7.62, 21.16], [7.85, 5.5, 21.89], [7.85, 8.16, 22.66], [10.09, 6.02, 23.42], [5.61, 8.74, 24.09], [3.34, 2.43, 13.1], [3.36, -1.83, 14.52]]}, "run_times": ["search for forms and paths on the learned potential PET-MAD, 3 runs (129 to 137 atoms): 28 to 5,552 s each on 16 vCPUs (AMD EPYC).", "r²SCAN relaxations of forms, paths and saddles in the DFT code, 55 runs (127 to 137 atoms): 114 to 5,576 s each on 8 vCPUs (AMD EPYC, Intel Xeon).", "search for forms and paths on the learned potential PET-MAD, 28 runs (127 to 137 atoms): 2 to 5,157 s each on 8 vCPUs (AMD EPYC, AMD EPYC 9755, Intel Xeon).", "r²SCAN single point, with a search for lower electronic states, in the DFT code, 16 runs (127 to 136 atoms): 28 to 40 s each on one H200.", "PBEsol stresses of the perfect crystal, for its lattice, in the DFT code (1 atoms): 4 s on 16 vCPUs (AMD EPYC).", "PBEsol single point, with a search for lower electronic states, in the DFT code, 5 runs (127 to 135 atoms): 13 to 20 s each on one H200.", "RPBE stresses of the perfect crystal, for its lattice, in the DFT code (1 atoms): 5 s on 16 vCPUs (AMD EPYC).", "RPBE single point, with a search for lower electronic states, in the DFT code, 4 runs (129 to 135 atoms): 13 to 25 s each on one H200.", "r²SCAN single point, with a search for lower electronic states, in the DFT code, 8 runs (129 to 137 atoms): 32 to 37 s each on one H100.", "r²SCAN single point, with a search for lower electronic states, in the DFT code, 10 runs (128 to 137 atoms): 241 to 1,175 s each on 16 vCPUs (AMD EPYC, Intel Xeon).", "PBEsol single point, with a search for lower electronic states, in the DFT code, 4 runs (128 to 137 atoms): 88 to 825 s each on 16 vCPUs (AMD EPYC, Intel Xeon).", "PBEsol single point, with a search for lower electronic states, in the DFT code, 4 runs (129 to 137 atoms): 17 to 20 s each on one H100.", "RPBE single point, with a search for lower electronic states, in the DFT code, 4 runs (127 to 137 atoms): 14 to 21 s each on one H100.", "RPBE single point, with a search for lower electronic states, in the DFT code, 5 runs (128 to 137 atoms): 81 to 439 s each on 16 vCPUs (AMD EPYC, Intel Xeon).", "r²SCAN relaxations of forms, paths and saddles in the DFT code, 8 runs (129 atoms): 10 to 138 s each on one H100.", "force constants on the learned potential PET-MAD, from which DFT's optimiser starts, 3 runs (129 atoms): 36 to 66 s each on 8 vCPUs (AMD EPYC 9755)."]}